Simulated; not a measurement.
{"formula": "Lu3NbO7", "space_group": "P-1", "property": "effective masses", "method": {"name": "r²SCAN without spin–orbit coupling or phonons, as the bare bands' conductivity masses, averaged over each edge's carriers at 300 K", "program": "The DFT code and BoltzTraP2 26.3.1", "known_error": "In our tests against HSE06 with spin–orbit coupling, r²SCAN's mean masses were 8% off for the electrons of 12 semiconductors and 13% off for the holes of nine, which were mostly too light."}, "notes": ["A carrier's mass is the harmonic mean over directions.", "The distance to the next band is the least at one k-point, among the states within 0.1 eV of the edge.", "r²SCAN puts lutetium's filled 4f level too high, so it may form the valence top here or mix into it, where a real crystal's doesn't.", "Values are capped at 50 mₑ. A heavier mass is only rough, and the interpolation's noise can make it far too light.", "Coordinates of k are in the reciprocal axes of the conventional cell.", "The remaining notes are on the crystal's structure and ground state.", "In a wide-gap oxide of Ti, V, Nb, Ta, Mo or W, the gap in r²SCAN is typically 0 to 15% below the measured edge of absorption, by our tests."], "values": {"electron_mass_mₑ": 2.4, "electron_masses_by_direction_mₑ": {"at 16° from c": 1.2, "at 17° from the normal to the ac plane": 2.6, "normal to the bc plane": "over 50"}, "electron_density_of_states_mass_mₑ": 4.0, "effective_density_of_conduction_states_at_300_K_per_cm3": 2e+20, "conduction_bottom_at": "zone-boundary point k = (0.5, 0, 0)", "distance_to_the_next_conduction_band_eV": 0.08, "hole_mass_mₑ": 2.6, "hole_masses_by_direction_mₑ": {"at 17° from b": 1.2, "at 7° from c": 4.2, "at 14° from the normal to the bc plane": 9.2}, "hole_density_of_states_mass_mₑ": 3.1, "effective_density_of_valence_states_at_300_K_per_cm3": 1.4e+20, "valence_top_at": "Γ", "distance_to_the_next_valence_band_eV": 0.06}, "structure": {"cell": {"a": 6.228, "b": 6.35, "c": 7.438, "alpha": 73.33, "beta": 89.55, "gamma": 82.2}, "sites": [["Lu", "2i", 0.2651, 0.4609, 0.3851], ["Lu", "2i", 0.2675, 0.4527, 0.8953], ["Lu", "2i", 0.4539, 0.993, 0.749], ["Nb", "1a", 0, 0, 0], ["Nb", "1b", 0, 0, 0.5], ["O", "2i", 0.0729, 0.6614, 0.1104], ["O", "2i", 0.0789, 0.6765, 0.5447], ["O", "2i", 0.0963, 0.9482, 0.7641], ["O", "2i", 0.2937, 0.0687, 0.0204], ["O", "2i", 0.2948, 0.0742, 0.4467], ["O", "2i", 0.4441, 0.3463, 0.6661], ["O", "2i", 0.4632, 0.36, 0.1592]], "relaxed_in": "r²SCAN", "starting_structure": "a guess, made by putting other elements into another crystal's structure, and relaxing or resizing it with learned potentials"}, "ground_state": {"method": "r²SCAN", "program": "dft", "energy_above_hull_meV_per_atom": 27, "magnetic_order": "none"}, "notes_on_the_results": {"notes": ["Electrons, whose edge lies at the zone-boundary point k = (0.5, 0, 0): 1.17 mₑ at 16° from c, 2.64 at 17° from the normal to the ac plane and 110 normal to the bc plane, with a harmonic mean of 2.42. Their density-of-states mass, with all bands and valleys, is 4.05 mₑ. At the edge's own wavevector, the next band lies 0.32 eV higher. Among the states within 0.1 eV of the edge, that vertical distance falls to about 0.08 eV."]}, "run_times": {"this_property": ["r²SCAN single point with band energies, 5 runs (22 atoms, 36 k-points): from 11 s (bands at 101 k-points) to 31 s (bands at 293 k-points) on 16 vCPUs (AMD EPYC), summing to 2.0 min.", "BoltzTraP2, band interpolation and Boltzmann transport (22 atoms, 7 bands, 629 irreducible k-points): 8 s on 4 vCPUs (Intel Xeon).", "Together these used 32 vCPU-minutes."]}}